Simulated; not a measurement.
{"material": "Fm-3m MgO(100) on P6₃/mmc InGaO₃(11-20)", "family": "junctions of semiconductors and insulators", "design": {"substrate": "InGaO3", "film": "MgO", "fit": 1}, "method": "One abrupt interface between two stoichiometric slabs in vacuum, at 0 K, with the film strained to the substrate. Indices are on the axes of each space group's standard setting. Each crystal was relaxed beforehand in r²SCAN+rVV10 in VASP. The learned potential PET-MAD ranked its faces and endings, and with D3 chose the arrangement, and but for magnetic metals and some other magnets set the film's thinning and inner displacements and each slab's far face, which DFT holds as they are. r²SCAN+rVV10 in our DFT code (PAW, 480 eV, dipole correction) relaxed up to 6 Å on each side of the interface, and the same atoms of each slab alone, for up to three pairs of endings. The values are those of the pair with the highest work of separation less the cost of its two cuts, which is the potential's less what the bare slabs gain in DFT. Band edges are those of the unstrained bulk crystals in HSE06, plus any spin–orbit shift from r²SCAN in VASP, lined up by the atoms' potentials in each slab's middle, and followed to the interface along any field there.", "check_against_measurements": {"summary": "The valence offsets were compared with published measurements on 103 pairs, whatever face was measured, and the conduction offsets on 40, many of them derived from measured gaps. They were 0.91 and 0.93 eV off (root mean square). Half of the valence offsets were within 0.38 eV, but 19 missed by over 1 eV, and the worst by 3.9 eV. Sorted afterwards, those with a face that is said to be made neutral by a partly filled plane, or with a warning of a field, did no better than predicting no change, and those with a gap of over 6 eV were about 1.2 eV off. The work and the dipole are unchecked. About a fifth of the library was added after this comparison: most of its magnets, ordered alloys and semimetals, every crystal of over 24 atoms, and those with Pr, Nd or a noble gas.", "properties": {"valence offset": {"bar": "missed, with a mean error in a change of 0.92 eV, against a bar of 0.35 and 1.76 for predicting no change", "least_change_taken_as_resolved": "0.95 eV"}, "conduction offset": {"bar": "missed, with a mean error in a change of 0.70 eV, against a bar of 0.35 and 1.42 for predicting no change", "least_change_taken_as_resolved": "0.95 eV"}}}, "known_limit": "Our DFT code often warns that a k-mesh, which is shifted off Γ, lacks the crystal's symmetry. For 107 bulk crystals with that warning, the HSE06 gaps were within 0.1 eV of VASP's. Its effect on the slabs is untested.", "warnings": ["Nothing tests how far the two crystals would react in time, or whether this interface could be grown. Other faces, endings or oxygen contents can give very different values."], "substrate": {"formula": "InGaO3", "space_group": "P6_3/mmc", "lattice_lengths_A": [3.322, 3.322, 12.027], "face": "(11-20)", "cells_in_the_ending": 1, "outer_planes_before_relaxing": "In₂Ga₂O₆, In₂Ga₂O₆ at 1.7 Å", "on_the_relaxed_bare_face": "each element's outermost atom lies at a depth of 0.0 Å for O, 0.2 Å for In and 0.3 Å for Ga", "hse06_gap_eV": 3.3, "r2scan_rvv10_gap_without_spin_orbit_coupling_eV": 2.19, "spin_orbit_coupling_included": true, "bare_ionisation_energy_eV": 7.21, "bare_electron_affinity_eV": 3.92}, "film": {"formula": "MgO", "space_group": "Fm-3m", "lattice_lengths_A": [4.185, 4.185, 4.185], "face": "(100)", "cells_in_the_ending": 1, "outer_planes_before_relaxing": "MgO, MgO at 2.1 Å", "on_the_relaxed_bare_face": "each element's outermost atom lies at a depth of 0.0 Å for O and 0.0 Å for Mg", "note": "The lattice lengths are the unstrained crystal's, and the bare levels the strained film's.", "hse06_gap_eV": 6.69, "r2scan_rvv10_gap_without_spin_orbit_coupling_eV": 5.78, "spin_orbit_coupling_included": false, "bare_ionisation_energy_eV": 6.28, "bare_electron_affinity_eV": -0.42}, "fit": "8 cells of MgO(100) on 1 of InGaO₃(11-20), with [011] along [1-100], in 69.2 Å² and 254 atoms; the film is strained by +1.6% and −2.8% in the plane and +0.5% along its normal", "values": {"valence_offset_eV": 0.24, "conduction_offset_eV": 3.63, "work_of_separation_J_per_m2": 1.07, "shortest_distance_across_A": 2.19, "interface_dipole_eV": -0.7, "alignment": "staggered (type II), with the lower conduction edge in InGaO₃ and the higher valence edge in MgO"}, "standard_errors": {}, "definitions": {"valence_offset_eV": "The film's valence edge less the substrate's.", "conduction_offset_eV": "The film's conduction edge less the substrate's.", "work_of_separation_J_per_m2": "The energy to part the interface into two relaxed slabs, with the film still strained.", "shortest_distance_across_A": "The shortest distance between an atom of the substrate and one of the film.", "interface_dipole_eV": "How far joining raises the film's levels against the substrate's, from where a common vacuum level puts them."}, "search": ["the learned potential PET-MAD, with D3's dispersion, relaxed 32 placings, and has a work of separation of 1.28 J/m² for this one", "InGaO₃ ends, before relaxing and in one cell of its face, in In₂Ga₂O₆, In₂Ga₂O₆ at 1.7 Å", "MgO ends, before relaxing and in one cell of its face, in MgO, MgO at 2.1 Å"], "other_endings": [], "bonding": "shortest distance across 2.19 Å (O–In, the film's atom first); contacts within 1.17 times their covalent radii and 0.7 Å of both atoms' shortest: O–In 2.9 per nm² at 2.19 Å, Mg–O 5.8 per nm² at 2.19–2.36 Å, Mg–Ga 2.9 per nm² at 2.96 Å", "structure": {"cell_A": [[5.753, 0.0, 0.0], [0.0, 12.027, 0.0], [0.0, 0.0, 50.4]], "symbols": "In In Ga Ga O O O O O O In In Ga Ga O O O O O O In In Ga Ga O O O O O O In In Ga Ga O O O O O O In In Ga Ga O O O O O O In In Ga Ga O O O O O O In In Ga Ga O O O O O O In In Ga Ga O O O O O O In In Ga Ga O O O O O O In In Ga Ga O O O O O O In In Ga Ga O O O O O O Mg O Mg O Mg O Mg O Mg O Mg O Mg O Mg O Mg O Mg O Mg O Mg O Mg O Mg O Mg O Mg O Mg O Mg O Mg O Mg O Mg O Mg O Mg O Mg O Mg O Mg O Mg O Mg O Mg O Mg O Mg O Mg O Mg O Mg O Mg O Mg O Mg O Mg O Mg O Mg O Mg O Mg O Mg O Mg O Mg O Mg O Mg O Mg O Mg O Mg O Mg O Mg O Mg O Mg O Mg O Mg O Mg O Mg O Mg O Mg O Mg O Mg O Mg O Mg O Mg O Mg O Mg O Mg O Mg O Mg O Mg O Mg O", "substrate_atoms": 110, "positions_from_the_learned_potential_A": [[5.73, 11.67, 7.44], [0.03, 5.65, 7.44], [4.19, 2.96, 7.52], [1.57, 8.97, 7.52], [0.24, 3.33, 7.34], [5.51, 9.35, 7.34], [4.14, 1.07, 7.29], [1.91, 10.85, 7.24], [1.61, 7.08, 7.29], [3.85, 4.84, 7.24], [2.87, 0.06, 8.86], [2.88, 6.08, 8.86], [1.09, 2.98, 8.97], [4.67, 9.0, 8.97], [2.98, 2.9, 8.99], [2.77, 8.91, 8.99], [0.97, 1.01, 8.88], [4.65, 10.97, 9.15], [4.79, 7.02, 8.88], [1.11, 4.96, 9.15], [5.74, 0.05, 10.65], [0.01, 6.07, 10.65], [3.88, 3.02, 10.67], [1.87, 9.03, 10.67], [0.05, 2.94, 10.61], [5.7, 8.95, 10.61], [3.82, 1.06, 10.66], [1.88, 10.99, 10.6], [1.93, 7.07, 10.66], [3.88, 4.97, 10.6], [2.88, 0.0, 12.29], [2.88, 6.01, 12.29], [0.96, 3.01, 12.29], [4.79, 9.02, 12.29], [2.88, 3.01, 12.29], [2.88, 9.02, 12.29], [0.96, 1.05, 12.29], [4.79, 10.98, 12.29], [4.79, 7.07, 12.29], [0.96, 4.96, 12.29], [5.75, 0.0, 13.95], [5.75, 6.01, 13.95], [3.84, 3.01, 13.95], [1.92, 9.02, 13.95], [5.75, 3.01, 13.95], [5.75, 9.02, 13.95], [3.84, 1.05, 13.95], [1.92, 10.98, 13.95], [1.92, 7.07, 13.95], [3.84, 4.96, 13.95], [2.88, 0.0, 15.61], [2.88, 6.01, 15.61], [0.96, 3.01, 15.61], [4.79, 9.02, 15.61], [2.88, 3.01, 15.61], [2.88, 9.02, 15.61], [0.96, 1.05, 15.61], [4.79, 10.98, 15.61], [4.79, 7.07, 15.61], [0.96, 4.96, 15.61], [5.75, 0.0, 17.27], [5.75, 6.01, 17.27], [3.84, 3.01, 17.27], [1.92, 9.02, 17.27], [5.75, 3.01, 17.27], [5.75, 9.02, 17.27], [3.84, 1.05, 17.27], [1.92, 10.98, 17.27], [1.92, 7.07, 17.27], [3.84, 4.96, 17.27], [2.88, 0.0, 18.93], [2.88, 6.01, 18.93], [0.96, 3.01, 18.93], [4.79, 9.02, 18.93], [2.88, 3.01, 18.93], [2.88, 9.02, 18.93], [0.96, 1.05, 18.93], [4.79, 10.98, 18.93], [4.79, 7.07, 18.93], [0.96, 4.96, 18.93], [0.01, 11.98, 20.57], [5.74, 5.97, 20.57], [3.88, 3.0, 20.53], [1.87, 9.01, 20.53], [0.05, 3.07, 20.63], [5.7, 9.08, 20.63], [3.88, 1.04, 20.65], [1.92, 10.97, 20.58], [1.87, 7.05, 20.65], [3.83, 4.96, 20.58], [2.89, 11.95, 22.35], [2.86, 5.94, 22.35], [1.08, 3.01, 22.22], [4.67, 9.03, 22.22], [2.95, 3.13, 22.19], [2.8, 9.15, 22.19], [1.11, 1.0, 22.14], [4.8, 11.04, 22.42], [4.64, 7.02, 22.13], [0.96, 5.03, 22.42], [0.02, 0.35, 23.84], [5.74, 6.36, 23.84], [4.14, 3.06, 23.65], [1.61, 9.07, 23.64], [0.21, 2.68, 23.81], [5.54, 8.69, 23.81], [3.79, 1.26, 24.07], [1.69, 10.9, 24.05], [1.96, 7.28, 24.07], [4.07, 4.88, 24.06], [1.45, 4.72, 43.15], [2.89, 3.22, 43.16], [2.89, 3.22, 41.05], [1.45, 4.72, 41.04], [4.33, 1.72, 38.96], [2.89, 3.22, 38.94], [2.89, 3.22, 36.85], [1.45, 1.72, 36.85], [1.45, 4.72, 34.75], [2.89, 3.22, 34.75], [2.89, 3.22, 32.64], [4.33, 4.72, 32.64], [1.45, 4.72, 30.53], [2.88, 3.22, 30.56], [2.89, 3.22, 28.42], [1.43, 4.73, 28.46], [1.45, 4.69, 26.37], [2.84, 3.21, 26.33], [1.45, 1.72, 43.15], [2.89, 0.21, 43.16], [2.89, 0.21, 41.05], [1.45, 1.72, 41.04], [4.33, 10.74, 38.96], [2.89, 0.21, 38.94], [2.89, 0.21, 36.85], [1.45, 10.74, 36.85], [1.45, 1.72, 34.75], [2.89, 0.21, 34.75], [2.89, 0.21, 32.64], [4.33, 1.72, 32.64], [1.44, 1.72, 30.53], [2.89, 0.21, 30.57], [2.87, 0.21, 28.44], [1.42, 1.72, 28.46], [1.43, 1.77, 26.33], [2.86, 0.19, 26.46], [1.45, 10.74, 43.15], [2.89, 9.23, 43.16], [2.89, 9.23, 41.05], [1.45, 10.74, 41.04], [4.33, 7.73, 38.96], [2.89, 9.23, 38.94], [2.89, 9.23, 36.85], [1.45, 7.73, 36.85], [1.45, 10.74, 34.75], [2.89, 9.23, 34.75], [2.89, 9.23, 32.64], [4.33, 10.74, 32.64], [1.45, 10.74, 30.53], [2.89, 9.23, 30.56], [2.88, 9.23, 28.42], [1.44, 10.75, 28.48], [1.51, 10.74, 26.18], [2.93, 9.23, 26.33], [1.45, 7.73, 43.15], [2.89, 6.23, 43.16], [2.89, 6.23, 41.05], [1.45, 7.73, 41.04], [4.33, 4.72, 38.96], [2.89, 6.23, 38.94], [2.89, 6.23, 36.85], [1.45, 4.72, 36.85], [1.45, 7.73, 34.75], [2.89, 6.23, 34.75], [2.89, 6.23, 32.64], [4.33, 7.73, 32.64], [1.45, 7.73, 30.53], [2.89, 6.23, 30.57], [2.9, 6.22, 28.44], [1.45, 7.71, 28.46], [1.55, 7.69, 26.24], [2.91, 6.21, 26.46], [4.32, 4.72, 43.15], [0.01, 3.22, 43.16], [0.01, 3.22, 41.05], [4.32, 4.72, 41.04], [1.45, 1.72, 38.96], [0.01, 3.22, 38.94], [0.01, 3.22, 36.85], [4.33, 1.72, 36.85], [4.33, 4.72, 34.75], [0.01, 3.22, 34.75], [0.01, 3.22, 32.64], [1.45, 4.72, 32.64], [4.32, 4.72, 30.53], [0.01, 3.22, 30.57], [5.73, 3.22, 28.43], [4.33, 4.74, 28.48], [4.26, 4.72, 26.18], [5.71, 3.24, 26.43], [4.32, 1.72, 43.15], [0.01, 0.21, 43.16], [0.01, 0.21, 41.05], [4.32, 1.72, 41.04], [1.45, 10.74, 38.96], [0.01, 0.21, 38.94], [0.01, 0.21, 36.85], [4.33, 10.74, 36.85], [4.33, 1.72, 34.75], [0.01, 0.21, 34.75], [0.01, 0.21, 32.64], [1.45, 1.72, 32.64], [4.32, 1.72, 30.53], [0.01, 0.21, 30.57], [0.01, 0.21, 28.46], [4.32, 1.7, 28.46], [4.22, 1.68, 26.24], [5.75, 0.23, 26.08], [4.32, 10.74, 43.15], [0.01, 9.23, 43.16], [0.01, 9.23, 41.05], [4.32, 10.74, 41.04], [1.45, 7.73, 38.96], [0.01, 9.23, 38.94], [0.01, 9.23, 36.85], [4.33, 7.73, 36.85], [4.33, 10.74, 34.75], [0.01, 9.23, 34.75], [0.01, 9.23, 32.64], [1.45, 10.74, 32.64], [4.33, 10.73, 30.53], [0.02, 9.23, 30.57], [0.05, 9.24, 28.42], [4.34, 10.74, 28.46], [4.32, 10.7, 26.37], [0.06, 9.26, 26.42], [4.32, 7.73, 43.15], [0.01, 6.23, 43.16], [0.01, 6.23, 41.05], [4.32, 7.73, 41.04], [1.45, 4.72, 38.96], [0.01, 6.23, 38.94], [0.01, 6.23, 36.85], [4.33, 4.72, 36.85], [4.33, 7.73, 34.75], [0.01, 6.23, 34.75], [0.01, 6.23, 32.64], [1.45, 7.73, 32.64], [4.33, 7.74, 30.53], [0.01, 6.23, 30.57], [0.01, 6.23, 28.46], [4.35, 7.73, 28.46], [4.34, 7.79, 26.33], [0.02, 6.24, 26.08]], "relaxed_positions_A": [[5.73, 11.67, 7.44], [0.03, 5.65, 7.44], [4.19, 2.96, 7.52], [1.57, 8.97, 7.52], [0.24, 3.33, 7.34], [5.51, 9.35, 7.34], [4.14, 1.07, 7.29], [1.91, 10.85, 7.24], [1.61, 7.08, 7.29], [3.85, 4.84, 7.24], [2.87, 0.06, 8.86], [2.88, 6.08, 8.86], [1.09, 2.98, 8.97], [4.67, 9.0, 8.97], [2.98, 2.9, 8.99], [2.77, 8.91, 8.99], [0.97, 1.01, 8.88], [4.65, 10.97, 9.15], [4.79, 7.02, 8.88], [1.11, 4.96, 9.15], [5.74, 0.05, 10.65], [0.01, 6.07, 10.65], [3.88, 3.02, 10.67], [1.87, 9.03, 10.67], [0.05, 2.94, 10.61], [5.7, 8.95, 10.61], [3.82, 1.06, 10.66], [1.88, 10.99, 10.6], [1.93, 7.07, 10.66], [3.88, 4.97, 10.6], [2.88, 0.0, 12.29], [2.88, 6.01, 12.29], [0.96, 3.01, 12.29], [4.79, 9.02, 12.29], [2.88, 3.01, 12.29], [2.88, 9.02, 12.29], [0.96, 1.05, 12.29], [4.79, 10.98, 12.29], [4.79, 7.07, 12.29], [0.96, 4.96, 12.29], [5.75, 0.0, 13.95], [5.75, 6.01, 13.95], [3.84, 3.01, 13.95], [1.92, 9.02, 13.95], [5.75, 3.01, 13.95], [5.75, 9.02, 13.95], [3.84, 1.05, 13.95], [1.92, 10.98, 13.95], [1.92, 7.07, 13.95], [3.84, 4.96, 13.95], [2.88, 0.0, 15.61], [2.88, 6.01, 15.61], [0.96, 3.01, 15.61], [4.79, 9.02, 15.61], [2.88, 3.01, 15.61], [2.88, 9.02, 15.61], [0.96, 1.05, 15.61], [4.79, 10.98, 15.61], [4.79, 7.07, 15.61], [0.96, 4.96, 15.61], [5.75, 0.0, 17.27], [5.75, 6.01, 17.27], [3.84, 3.01, 17.27], [1.92, 9.02, 17.27], [5.75, 3.01, 17.27], [5.75, 9.02, 17.27], [3.84, 1.05, 17.27], [1.92, 10.98, 17.27], [1.92, 7.07, 17.27], [3.84, 4.96, 17.27], [2.88, 0.0, 18.93], [2.88, 6.01, 18.93], [0.96, 3.01, 18.93], [4.79, 9.02, 18.93], [2.88, 3.01, 18.93], [2.88, 9.02, 18.93], [0.96, 1.05, 18.93], [4.79, 10.98, 18.93], [4.79, 7.07, 18.93], [0.96, 4.96, 18.93], [0.01, 11.98, 20.59], [5.74, 5.97, 20.59], [3.88, 2.99, 20.54], [1.88, 9.01, 20.54], [0.05, 3.07, 20.61], [5.7, 9.08, 20.61], [3.88, 1.04, 20.63], [1.92, 10.97, 20.56], [1.88, 7.06, 20.63], [3.83, 4.95, 20.56], [2.89, 11.94, 22.37], [2.87, 5.93, 22.37], [1.06, 3.02, 22.22], [4.69, 9.03, 22.22], [2.94, 3.14, 22.19], [2.82, 9.15, 22.18], [1.11, 1.01, 22.12], [4.81, 11.04, 22.4], [4.64, 7.02, 22.12], [0.95, 5.03, 22.4], [0.02, 0.36, 23.84], [5.74, 6.37, 23.85], [4.1, 3.05, 23.68], [1.65, 9.07, 23.68], [0.17, 2.68, 23.79], [5.58, 8.69, 23.78], [3.77, 1.23, 24.02], [1.7, 10.9, 24.03], [1.98, 7.25, 24.02], [4.06, 4.88, 24.03], [1.44, 4.71, 43.19], [2.88, 3.21, 43.2], [2.88, 3.21, 41.1], [1.44, 4.71, 41.08], [4.32, 1.71, 39.0], [2.88, 3.21, 38.98], [2.88, 3.21, 36.89], [1.45, 1.71, 36.89], [1.45, 4.71, 34.79], [2.88, 3.21, 34.79], [2.88, 3.21, 32.69], [4.32, 4.71, 32.69], [1.45, 4.71, 30.58], [2.88, 3.21, 30.57], [2.89, 3.21, 28.45], [1.43, 4.72, 28.46], [1.46, 4.68, 26.38], [2.86, 3.2, 26.29], [1.44, 1.71, 43.19], [2.88, 0.2, 43.2], [2.88, 0.2, 41.1], [1.44, 1.71, 41.08], [4.32, 10.73, 39.0], [2.88, 0.2, 38.98], [2.88, 0.2, 36.89], [1.45, 10.73, 36.89], [1.45, 1.71, 34.79], [2.88, 0.2, 34.79], [2.88, 0.2, 32.69], [4.32, 1.71, 32.69], [1.44, 1.71, 30.58], [2.88, 0.2, 30.58], [2.87, 0.2, 28.47], [1.42, 1.7, 28.46], [1.44, 1.76, 26.37], [2.87, 0.19, 26.47], [1.44, 10.73, 43.19], [2.88, 9.22, 43.2], [2.88, 9.22, 41.1], [1.44, 10.73, 41.08], [4.32, 7.72, 39.0], [2.88, 9.22, 38.98], [2.88, 9.22, 36.89], [1.45, 7.72, 36.89], [1.45, 10.73, 34.79], [2.88, 9.22, 34.79], [2.88, 9.22, 32.69], [4.32, 10.73, 32.69], [1.45, 10.72, 30.58], [2.89, 9.22, 30.57], [2.87, 9.23, 28.45], [1.44, 10.74, 28.48], [1.5, 10.73, 26.2], [2.91, 9.21, 26.29], [1.44, 7.72, 43.19], [2.88, 6.22, 43.2], [2.88, 6.22, 41.1], [1.44, 7.72, 41.08], [4.32, 4.71, 39.0], [2.88, 6.22, 38.98], [2.88, 6.22, 36.89], [1.45, 4.71, 36.89], [1.45, 7.72, 34.79], [2.88, 6.22, 34.79], [2.88, 6.22, 32.69], [4.32, 7.72, 32.69], [1.45, 7.72, 30.58], [2.88, 6.22, 30.58], [2.9, 6.21, 28.47], [1.44, 7.7, 28.46], [1.53, 7.68, 26.29], [2.9, 6.2, 26.47], [4.32, 4.71, 43.19], [0.0, 3.21, 43.2], [0.01, 3.21, 41.1], [4.32, 4.71, 41.08], [1.44, 1.71, 39.0], [0.01, 3.21, 38.98], [0.01, 3.21, 36.89], [4.32, 1.71, 36.89], [4.32, 4.71, 34.79], [0.01, 3.21, 34.79], [0.01, 3.21, 32.69], [1.45, 4.71, 32.69], [4.32, 4.71, 30.58], [0.0, 3.21, 30.58], [5.73, 3.21, 28.45], [4.33, 4.73, 28.48], [4.26, 4.72, 26.21], [5.72, 3.23, 26.42], [4.32, 1.71, 43.19], [0.0, 0.2, 43.2], [0.01, 0.2, 41.1], [4.32, 1.71, 41.08], [1.44, 10.73, 39.0], [0.01, 0.2, 38.98], [0.01, 0.2, 36.89], [4.32, 10.73, 36.89], [4.32, 1.71, 34.79], [0.01, 0.2, 34.79], [0.01, 0.2, 32.69], [1.45, 1.71, 32.69], [4.32, 1.71, 30.58], [0.01, 0.2, 30.59], [0.01, 0.2, 28.53], [4.32, 1.69, 28.46], [4.24, 1.67, 26.29], [5.75, 0.22, 26.03], [4.32, 10.73, 43.19], [0.0, 9.22, 43.2], [0.01, 9.22, 41.1], [4.32, 10.73, 41.08], [1.44, 7.72, 39.0], [0.01, 9.22, 38.98], [0.01, 9.22, 36.89], [4.32, 7.72, 36.89], [4.32, 10.73, 34.79], [0.01, 9.22, 34.79], [0.01, 9.22, 32.69], [1.45, 10.73, 32.69], [4.32, 10.72, 30.58], [0.01, 9.22, 30.58], [0.04, 9.23, 28.45], [4.34, 10.73, 28.46], [4.31, 10.69, 26.38], [0.05, 9.24, 26.42], [4.32, 7.72, 43.19], [0.0, 6.22, 43.2], [0.01, 6.22, 41.1], [4.32, 7.72, 41.08], [1.44, 4.71, 39.0], [0.01, 6.22, 38.98], [0.01, 6.22, 36.89], [4.32, 4.71, 36.89], [4.32, 7.72, 34.79], [0.01, 6.22, 34.79], [0.01, 6.22, 32.69], [1.45, 7.72, 32.69], [4.32, 7.73, 30.58], [0.01, 6.22, 30.59], [0.0, 6.21, 28.53], [4.34, 7.72, 28.46], [4.33, 7.77, 26.37], [0.01, 6.23, 26.03]], "largest_force_eV_per_A": 0.059}, "run_times": ["structure search with the learned potential PET-MAD and D3 (254 atoms): 641 s on 16 vCPUs (AMD EPYC).", "r²SCAN+rVV10 potentials and edges of a bulk crystal in our DFT code, 2 runs (2 to 10 atoms): 6 s each on 16 vCPUs (AMD EPYC, Intel Xeon).", "HSE06 band edges of a bulk crystal in our DFT code, 2 runs (2 to 10 atoms): 4 to 8 s each on 16 vCPUs (AMD EPYC).", "r²SCAN+rVV10 relaxation of a slab in our DFT code, 3 runs (110 to 254 atoms): 101 to 1,326 s each on 16 vCPUs (AMD EPYC).", "r²SCAN+rVV10 single point of a slab in our DFT code, 3 runs (110 to 254 atoms): 45 to 241 s each on 16 vCPUs (AMD EPYC)."]}